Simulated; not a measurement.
{"series": "Adsorption of GeH4 on TiN(111)", "what_changes": "how the surface is ended", "about": "These values are gathered from the members' own records, and the series may have further members that aren't given here. A pair of members is compared in the methods that have both. The methods disagree on it if two put it in opposite orders, each by more than any stated margin, and it's otherwise too close to tell if one is within that margin. Signs are counted likewise. A percentage is null where the mean size is within the margin. Agreement between methods doesn't show that they're right.", "quantities": [{"quantity": "adsorption energy, in eV", "methods_and_checks": ["Plane-wave PAW DFT, with one adsorbate in a periodic slab's cell. A learned potential proposed the poses, r²SCAN+rVV10 relaxed the best, and the other functionals took its lowest structure, which they relaxed again on metals and left as it was elsewhere, so another form may be lower in them. Each value is for the lowest structure found in which the adsorbate stays whole, counted from the clean slab and the free adsorbate, and is negative for binding. A member that reacted in every start, or in effect in its lowest structure, is missing. Reactions weren't searched for and no barrier was calculated, so a member with no remark on a lower product may be only metastable too. Members can also differ in their cell, as each one's coverage shows, and unlike surfaces in their slab's thickness and in how fully they're ended."], "members": [{"member": "TiN(111), with a full layer of NH in the places of the next N", "note": "1.1 per nm²; no bond to the surface; its class is unchecked against measurements", "r²SCAN+rVV10": -0.22, "rev-vdW-DF2": -0.2, "vdW-DF2": -0.22}, {"member": "TiN(111), with a full layer of O in the places of the next N", "note": "1.1 per nm²; no bond to the surface; its class is unchecked against measurements", "r²SCAN+rVV10": -0.22, "rev-vdW-DF2": -0.19, "vdW-DF2": -0.21}, {"member": "TiN(111), with a full layer of O in the places of the next N, and H on one O in three", "note": "1.1 per nm²; no bond to the surface; its class is unchecked against measurements", "r²SCAN+rVV10": -0.29, "rev-vdW-DF2": -0.27, "vdW-DF2": -0.31}], "agreement": {"margin": 0.05, "all methods": {"on_each_member's_sign": {"agree": 3, "disagree": 0}, "on_each_pair's_order": {"agree": 2, "disagree": 0, "too_close_to_tell": 1}}, "rev-vdW-DF2 against r²SCAN+rVV10": {"on_each_member's_sign": {"agree": 3, "disagree": 0}, "on_each_pair's_order": {"agree": 2, "disagree": 0, "too_close_to_tell": 1}, "mean_difference": 0.0233, "mean_absolute_difference_as_percent_of_the_mean_size": 9.6, "mean_absolute_difference_in_changes_between_members_as_percent_of_their_mean_size": null}, "vdW-DF2 against r²SCAN+rVV10": {"on_each_member's_sign": {"agree": 3, "disagree": 0}, "on_each_pair's_order": {"agree": 2, "disagree": 0, "too_close_to_tell": 1}, "mean_difference": -0.00333, "mean_absolute_difference_as_percent_of_the_mean_size": 4.1, "mean_absolute_difference_in_changes_between_members_as_percent_of_their_mean_size": null}}}]}